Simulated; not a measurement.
{"title": "V dissolved in tetragonal Mo₂N", "series": ["Guests in tetragonal Mo₂N, between the sites", "Guests in tetragonal Mo₂N, on the Mo site", "V in conducting nitrides, between the sites", "V in conducting nitrides, on a metal's site"], "method": "Plane-wave PAW DFT in our DFT code, in a neutral periodic cell of the ideal crystal, of fixed size, at 0 K, with no zero-point energy or spin–orbit coupling. The learned potential PET-OMat-S 1.0 proposed starting structures, and gives none of the values. r²SCAN relaxed them with quicker settings: a 2×2×2 k-mesh, a smearing of 0.2 eV, coarser grids, larger cores for a host's late metals, and plane waves that fade out around 390 eV. r²SCAN's energies are single points at those structures, on a 6×6×6 mesh (interpolated from a coarser one) with that cutoff at 510 eV and a search for lower electronic and magnetic states, and are extrapolated from a smearing of 0.1 eV to none. PBEsol, RPBE and optB86b-vdW gave single points on the coarse mesh, with spin only where r²SCAN has moments and with those structures stretched to each one's own lattice, and take r²SCAN's correction for the mesh.", "definitions": "A solution energy is that of putting one guest atom in the crystal, and is positive where that costs energy. The guest comes from body-centred cubic V. A removed host atom joins its own pure element (body-centred cubic Mo; N₂ gas), so energies for different sites aren't for one equilibrium. A relaxation volume is by how much the defect would swell the crystal at a fixed shape (which the bulk modulus also assumes), from the cell's pressure. The strain energy is roughly what that swelling would take off the solution energy, and hasn't been taken off.", "known_errors": "These solution energies haven't been checked against measurements. In tests, a final mesh 1.6 times as dense moved 9 solution energies by 0.03 eV on average (0.9% of their size, and 0.06 eV at most). Cells of twice the size moved 15 solution energies by 0.05 eV on average (1.4% of their size, and 0.19 eV at most). VASP in our DFT code's place moved 9 solution energies by 0.01 eV on average (0.3% of their size, and 0.03 eV at most).", "doubts": ["Some of these results are doubtful; see the notes after them."], "host": {"name": "tetragonal Mo₂N", "structure": "β-Mo₂N type, which is rock salt with ordered vacancies on half the nitrogen sites", "space_group": "I4_1/amd (141)", "r²SCAN lattice constants, Å": [4.254, 4.254, 7.929], "r²SCAN bulk modulus, GPa": 318, "supercell": "96 sites, at least 11.63 Å from their images", "formation energy, eV per atom": {"r²SCAN": -0.32, "PBEsol": -0.41, "RPBE": -0.14, "optB86b-vdW": -0.39}, "r²SCAN mean Bader charges, e": {"Mo": 0.79, "N": -1.57}}, "sites": {"on the Mo site": {"solution energy, eV": {"against pure Mo": {"r²SCAN": -1.18, "PBEsol": -1.05, "RPBE": -1.07, "optB86b-vdW": -1.06}}, "agreement": "r²SCAN, PBEsol, RPBE and optB86b-vdW put it from -1.18 to -1.05 eV, a spread of 11% of r²SCAN's value.", "in r²SCAN": {"guest's nearest atoms' distances, Å": {"N": [1.99, 2.04, 2.05]}, "guest's Bader charge, e": 1.15, "guest's Bader volume, Å³": 9.9, "guest's moment, μB": 0.0, "relaxation volume, Å³": -2.2, "those distances in the perfect crystal, Å": {"N": [2.09, 2.13, 2.13]}, "guest's distance from the site, Å": 0.14, "largest move of a host atom, Å": 0.11, "strain energy of the fixed cell, eV": 0.0, "atoms around the guest (x y z from it, Å)": "N -0.02 0.00 1.99; N -0.02 2.04 -0.11; N -0.02 -2.04 -0.10; Mo 2.10 0.00 1.78; Mo -2.13 0.00 1.78; Mo 2.14 0.00 -1.95; Mo -0.02 2.13 1.97; Mo -0.02 -2.13 1.97; Mo -2.19 0.00 -1.98; Mo 2.10 -2.12 0.12; Mo 2.10 2.13 0.12; Mo -2.14 -2.12 0.13; Mo -2.14 2.13 0.13; Mo -0.02 2.12 -2.19; Mo -0.02 -2.12 -2.18"}}, "added, as an interstitial": {"solution energy, eV": {"r²SCAN": 4.42, "PBEsol": 4.84, "RPBE": 4.41, "optB86b-vdW": 4.54}, "agreement": "r²SCAN, PBEsol, RPBE and optB86b-vdW put it from 4.41 to 4.84 eV, a spread of 10% of r²SCAN's value.", "in r²SCAN": {"form": "The guest lies off the sites, 1.11 Å from the nearest. Empty or shared sites: Mo (1.1 Å from the guest), N (1.2 Å from the guest). An atom of N lies off the sites, 2.02 Å from the guest. An atom of Mo (2.2 Å from the guest) lies off the sites, 2.18 Å from an atom of N.", "guest's nearest atoms' distances, Å": {"N": [2.02, 2.06, 2.16], "Mo": [2.19, 2.25, 2.52, 2.57]}, "guest's Bader charge, e": 0.89, "guest's Bader volume, Å³": 8.6, "guest's moment, μB": 0.0, "relaxation volume, Å³": 16.7, "atoms around the guest (x y z from it, Å)": "N 1.81 -0.06 -0.89; N -0.56 -1.76 -0.91; N -0.48 1.92 -0.85; Mo -1.30 0.12 -1.76; Mo 1.85 -0.04 1.28; Mo -0.52 2.10 1.29; Mo -0.55 -2.22 1.17; Mo 1.64 2.16 -0.68; Mo -2.63 -0.05 1.05; Mo 1.60 -2.26 -0.70; Mo -0.51 -0.07 2.89; Mo 1.45 -0.09 -2.94; Mo -2.67 2.17 -0.64", "strain energy of the fixed cell, eV": 0.24}}}, "notes_on_the_results": {"doubts": ["With the quicker settings the perfect supercell distorts by itself, and gains 0.18 eV. Its defects may distort it differently, so their energies are uncertain by about that much.", "In r²SCAN this ideal crystal would gain by forming vacancies at any chemical potentials, so a real one probably differs from it, and nothing is given for an equilibrium."]}, "run_times": ["r²SCAN relaxation of the perfect supercell, in our DFT code (96 atoms): 57 s on 16 vCPUs (AMD EPYC).", "r²SCAN single points at the full cutoff, on the fine mesh with a search for lower electronic states, and on the coarse mesh, in our DFT code (96 atoms): 766 s on 16 vCPUs (AMD EPYC).", "single points in PBEsol, RPBE, optB86b-vdW, in our DFT code (96 atoms): 130 s on 8 vCPUs (AMD EPYC).", "relaxations of a reference crystal or molecule in each functional, in our DFT code, 8 runs (1 to 6 atoms): 6 to 93 s each on 8 vCPUs (AMD EPYC).", "a search for single sites' forms with the learned potential PET-OMat-S 1.0, which only proposes structures (96 atoms): 88 s on 4 vCPUs (AMD EPYC).", "r²SCAN relaxations of one site, in our DFT code (96 atoms): 296 s on 8 vCPUs (AMD EPYC 9755).", "r²SCAN single points at the full cutoff, on the fine mesh with a search for lower electronic states, and on the coarse mesh, in our DFT code, 10 runs (96 to 97 atoms): 37 to 56 s each on one H100.", "single points in PBEsol, RPBE, optB86b-vdW, in our DFT code, 2 runs (96 to 97 atoms): 10 to 39 s each on one H100.", "a search for forms and paths with the learned potential PET-OMat-S 1.0, which only proposes structures, 2 runs (97 atoms): 916 to 2,082 s each on 8 vCPUs (AMD EPYC, Intel Xeon).", "a stretch of the search for the lowest path, which is many r²SCAN relaxations and elastic bands, in our DFT code (97 atoms): 1,092 s on one H100."]}